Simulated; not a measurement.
{"formula": "CsCmO3", "space_group": "Pm-3m", "property": "plasma frequency and Fermi velocity", "method": {"name": "r²SCAN", "program": "The DFT code and BoltzTraP2 26.3.1", "known_error": "In our tests on 28 metals, its plasma frequencies missed the measured ones by 13% in the median and were mostly too high, most of all in the magnets Fe and FeSn, at 1.7 and 2.6 times the measured."}, "notes": ["BoltzTraP2 interpolated the bands from 110 irreducible k-points. The sums over the Fermi surface are at 300 K, without spin–orbit coupling. The plasma frequency is Drude's, unscreened. All electrons are taken to have one mean free path λ, which isn't calculated. Correlations that make electrons heavier are left out.", "In reality an actinide's 5f bands are much changed by spin–orbit coupling and by correlation, which are left out, so these figures are only a rough guide wherever those bands reach the Fermi level.", "These are the figures of the magnetic order that is given, and can change much with that order.", "The remaining notes are on the crystal's structure and ground state.", "Nearly all the compounds of Cm from which the hull is built are copies of like elements' compounds, so a missing competing phase is likelier than usual.", "A partly filled 5f shell has several states in r²SCAN, and a calculation can end in one that is up to 0.1 eV per atom above the lowest, with another gap and another ranking of the magnetic orders.", "The ground state's moments on curium are the spins alone, without the orbital moments that spin–orbit coupling brings. The real moments on curium, and their order, may be quite different, or they may vanish.", "r²SCAN can give a metal moments that are too large, or that the real one lacks, and can choose the wrong order."], "caution": "The crystal's structure or ground state is in some doubt; see the notes after the results.", "structure": {"cell": {"a": 4.388}, "sites": [["Cs", "1a", 0, 0, 0], ["Cm", "1b", 0.5, 0.5, 0.5], ["O", "3c", 0, 0.5, 0.5]], "relaxed_in": "r²SCAN", "starting_structure": "a guess, made by putting other elements into a known structure and scaling its cell"}, "values": {"plasma_frequency_eV": 2.42, "rms_fermi_velocity_1e5_m_per_s": 2.25, "resistivity_times_mean_free_path_1e-16_ohm_m2": 22.9, "spin_polarisation_of_current_percent": 100}, "ground_state": {"method": "r²SCAN", "program": "dft", "energy_above_hull_meV_per_atom": 101, "magnetic_order": "ferromagnetic"}, "notes_on_the_results": {"notes": ["The mean plasma frequency is 2.42 eV for the majority spin and 0.00 eV for the minority spin, which add in squares. In these sums the two spins have 0.75 and 0.00 states per eV and atom. With one relaxation time, the current's spin polarisation is 100%, in favour of the majority spin.", "The remaining notes are on the crystal's structure and ground state.", "Another structure of this formula, one built by analogy with a form of CsPuO₃, in space group P4/mbm, lies 5 meV per atom below the crystal.", "r²SCAN puts the filled 5f levels of curium too high and the empty ones too low, which can close a gap, and then makes its magnetic order unreliable. Such salts are usually insulators, so the real crystal may well have a gap."]}, "run_times": {"this_property": ["r²SCAN single point with band energies, 2 runs (5 atoms, 11×11×11 k-mesh, spin-polarised): 36 s (bands at 44 k-points) and 41 s (bands at 110 k-points) on 4 vCPUs (Intel Xeon).", "r²SCAN single point with band energies (5 atoms, 11×11×11 k-mesh, bands at 320 k-points, spin-polarised): 31 s on 16 vCPUs (Intel Xeon).", "BoltzTraP2, band interpolation and Boltzmann transport, 2 runs (5 atoms, 9 bands): 25 s (44 irreducible k-points) and 29 s (110 irreducible k-points) on 4 vCPUs (AMD EPYC).", "Together these used 17 vCPU-minutes."]}}